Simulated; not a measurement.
{"formula": "Fr8I3Br4", "space_group": "C2/m", "property": "orbital make-up of the electronic states", "method": {"name": "r²SCAN+rVV10, with Löwdin's projections of the states", "program": "our DFT code", "known_error": "In our tests on 61 crystals, our DFT code and VASP agreed within 0.05 eV on a centre and 1 point on a share nine times in ten, but another choice of orbitals often changes a share by 10 to 60% of itself, and typically moves a centre by 0.1 eV, or by 0.3 for an early metal's d and 0.7 for a metal's p."}, "notes": ["Our DFT code projects the states on free atoms' orbitals, made orthogonal by Löwdin's method, and our own script averages over energy, so counts and shares are approximate.", "A shell's centre is the mean energy of the middle 80% of its filled states, over all its element's atoms, and its marks are the means around their 10% and 90% points. Its count includes its share of the bonds, so a formally empty shell has one too.", "Energies are from the Fermi level, and states are counted down to −17 eV. A shell may have gaps between its marks, so its centre is a mean and needn't be a level. Weight in a distant band can pull a mark far out, and the centre too.", "Densities of states are of both spins, and are converged to about 5%, except beside narrow peaks and in dips. Those at the Fermi level are averaged over about 0.1 eV, so beside a steep edge they take in its tail.", "The empty d shell of Fr isn't projected on, though those of Ca, Sr and Ba are. So the other atoms' figures take in part of that weight, and can read up to about a fifth higher than they would beside one of those three.", "These states are calculated without spin–orbit coupling, which would split Br 4p and I 5p.", "The remaining notes are on the crystal's structure and ground state.", "Nearly all the compounds of Fr from which the hull is built are copies of like elements' compounds, so a missing competing phase is likelier than usual.", "Without a U, r²SCAN+rVV10 can turn an insulating oxide or halide with moments into a metal.", "r²SCAN+rVV10 can give a metal moments that are too large, or that the real one lacks, and can choose the wrong order."], "caution": "Some of these results are doubtful; see the notes after them.", "values": {"filled_shells": {"I 5p": {"electrons_per_atom": 5.7, "centre_eV": -4.11, "lower_mark_eV": -4.6, "upper_mark_eV": -3.9}, "Br 4p": {"electrons_per_atom": 5.8, "centre_eV": -4.38, "lower_mark_eV": -4.6, "upper_mark_eV": -4.1}}, "states_at_the_fermi_level_per_eV_per_atom": null, "mean_states_per_eV_per_atom_in_ranges_from_the_fermi_level": {"−1.5 to 0 eV": 0.044, "−0.3 to 0 eV": 0.2, "0 to 0.3 eV": 0.028, "0 to 1.5 eV": 0.23}, "shares_at_the_fermi_level_percent": {"Br 4p": 3, "I 5p": 2, "the rest": 95}, "states_at_the_fermi_level_per_eV_per_atom_of_its_element": null}, "structure": {"cell": {"a": 15.187, "b": 15.193, "c": 10.751, "beta": 134.99}, "sites": [["Fr", "4g", 0, 0.2562, 0], ["Fr", "4h", 0, 0.2535, 0.5], ["Fr", "4i", 0.2587, 0, 0.5116], ["Fr", "4i", 0.2607, 0, 0.0086], ["I", "2a", 0, 0, 0], ["I", "4e", 0.25, 0.25, 0], ["Br", "2b", 0, 0.5, 0], ["Br", "2d", 0, 0.5, 0.5], ["Br", "4f", 0.25, 0.25, 0.5]], "relaxed_in": "r²SCAN+rVV10", "starting_structure": "a guess, made by putting other elements into another crystal's structure, with its cell estimated from like compounds, by learned potentials and a fit to DFT's volumes"}, "ground_state": {"method": "r²SCAN+rVV10", "program": "our DFT code", "energy_above_hull_meV_per_atom": 78, "magnetic_order": "ferromagnetic", "kind_of_order_is_decided_in_this_method": false}, "notes_on_the_results": {"notes": ["No value is given for the states at the Fermi level, since the states vary too steeply with energy there for an average to describe them.", "Within 1.5 eV of the Fermi level the density of states, per eV and atom and averaged over about 0.1 eV, is highest (0.80) at the upper end of that range. Unaveraged, it is under 0.002, as in a gap or a very light band, from about −3.83 to −0.53 eV.", "The rest of the states lies in shells that aren't named, such as most elements' outer s, or in no orbital, as between the atoms. At the Fermi level it is so large that the named shells are a poor description. Most metals' empty p shells aren't projected on, so their neighbours' counts and shares take in part of that weight.", "The remaining notes are on the crystal's structure and ground state.", "The magnetic order is undecided, since a rougher run with opposed spins, which are slight within the atomic spheres, ended near or below parallel spins and wasn't followed up."]}, "run_times": {"this_property": ["Our DFT code, r²SCAN+rVV10 single point with density of states (15 atoms, 80 k-points, 576-point k-mesh for the density of states, spin-polarised): 9.5 min on 16 vCPUs (Intel Xeon)."]}}